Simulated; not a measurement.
{"series": "Thermal ALD from Ni(Me-amd)2 and Al(CH3)3 and then H2", "what_changes": "the film or its face", "about": "These values are gathered from the members' own records, and the series may have further members that aren't given here. A pair of members is compared in the methods that have both. The methods disagree on it if two put it in opposite orders, each by more than any stated margin, and it's otherwise too close to tell if one is within that margin. Signs are counted likewise. A percentage is null where the mean size is within the margin. Agreement between methods doesn't show that they're right.", "quantities": [{"quantity": "the lowest temperature at which the precursor by itself goes on depositing its metal, or a carbide, nitride, oxide or phosphide of it, in K", "methods_and_checks": ["Our own mean-field simulations of thermal ALD on one face of the film, every 25 °C from 50 to 650 °C, with rate constants from plane-wave DFT: rev-vdW-DF2's structures and vibrations, and each functional's single points. Doses are 10 Pa of the precursor for 2 s and 100 Pa of each co-reactant for 10 s. optB88-vdW is close kin to rev-vdW-DF2, and RPBE has no dispersion, which can give a molecule a false barrier to landing. The model has only the film's own surface and buries free carbon only where a quantity says so, so it can miss the decomposition that ends a real window. It assumes that by-products never return, so that an uphill cycle can run, that a dose of Si or B limits itself, and that just one layer of a compound film can react in a cycle, and mixes freely. It also assumes that H and a co-reactant's own species don't crowd the precursor's, though in DFT's layers they do. Many windows rest on that, so a note gives rev-vdW-DF2's value with shared crowding where it differs. Each cycle has its own list of steps, whose choice can change a carbon-bearing precursor's growth hundreds of times, and decide whether there is any. A full layer can jam, since a step's products need their whole size in it, which can give a false lack of growth. Growth can be very sensitive to those sizes: making one residue 7% smaller cut one cycle's a hundredfold, and giving fragments that differ only in H their own sizes, in place of one, moved some onsets by over 200 K, in several functionals alike. Growth counts as the film's where it's near its composition, the precursor doesn't go on depositing with its residues, and no one foreign solid stays favoured, with over one atom a nm² of its foreign elements on the face, through all the doses (in unlimited growth, the precursor's) of the last cycle, or of most of the last ones where they swing. One usually is after some dose, so a real film may be impure. Growth doesn't count as self-limited where a longer dose of the precursor, or of a co-reactant with Al or Zn, was found to raise the deposit steeply, to several layers. All four functionals put every checked deposition from a halide, a carbonyl or RuO4 too far uphill, by about half of its enthalpy's mean size, so a lack of growth, or etching, may be false even where they agree. This model missed our pass mark against published processes (70% of each outcome right, and temperatures within 50 K, better than guessing their median and 75% in order). So did an earlier version, whose cases guided its changes. It ran at its own doses, on flat faces, and is fitted to no case, but wasn't built blind to any. Growth counted, self-limited or not, at any temperature that the paper tried, unless one foreign solid stayed favoured. The figures are rev-vdW-DF2's. Its new cases are too few for a pass. Of 6 processes that grew the metal, it grew it in 3, but all of those are just old cases with one more dose. In 6 that grew an oxide or a nitride, it grew no metal, but nothing else either. For 7 precursors, its temperatures of decomposition were a mean 219 K from the published ones (42% of the absolute temperature; +162 K with its sign), or 120 K (23%; +40 K) if their carbon can become graphite, against 85 K for guessing their median. Many of the published ones are only upper bounds, and one is disputed. On the old cases, which are no test of the changes, it grew the metal in 19 of the 24 that did (RPBE in 4, and rev-vdW-DF2 in 2 if every adsorbate crowds every other), and wrongly in 3 of the 11 that didn't. It was off by 78 K (16%; +58 K) in 18 lowest reported temperatures of growth, against 47 K for guessing, and by 267 K (50%; +255 K) in 8 of decomposition, or 126 K (24%; +37 K) with graphite, against 86 K. Temperatures outside 50 to 650 °C count as those ends, and without graphite 9 of the 15 precursors didn't decompose below 650 °C. Most of the processes that grew the metal burn the ligands of Ru, Rh or Ir, and none confirms the model's growth from a chloride, or of a silicide or an aluminide. The model also missed our pass mark on published processes for Co, Cu, Ni, Pt, W and four nitrides, with no silicide or aluminide among them. They were listed beforehand, but the model was then changed after runs on closely related cycles, and a few weren't calculated. In rev-vdW-DF2 it grew the metal in 13 of 15 that did (7 if every adsorbate crowds every other, and 4 in RPBE), though two of those were only a Cu precursor's own decomposition. The count stayed at 13 until more of nitrogen's steps were added, which made it 14, but that came after these results had been seen, so the gain is no test. It grew the metal in just 2 of 12 more that had been set aside as poorer tests. It grew a conducting nitride in 2 of 10 that did, and only from 450 °C. Of 28 that gave an oxide, another nitride or nothing, it wrongly grew the conductor in 11 (4 with that crowding), and nothing in 14. With O₂ or O₃ as the only co-reactant, all 12 processes of Co, Cu, Ni and W really gave oxides, but it gave the metal in 7. It was off by a mean 122 K (23% of the absolute temperature; +89 K with its sign) in 11 lowest reported temperatures of growth, most of all on the nitrides, against 79 K for guessing their median. In 11 temperatures of decomposition, many only bounds and none on Cu or Ni, it was off by 264 K (51%; +264 K), or 135 K (26%; +84 K) with graphite, against 66 K. Those figures count as 650 °C the 2 that didn't grow below that, and the 7 that didn't decompose (1 with graphite)."], "members": [{"member": "NiAl(100)", "note": "Perhaps lower in rev-vdW-DF2. With shared crowding, 448 K. Any metal from the precursor by itself grows at this compound face's rates, though it would soon cover the face, so such growth may be false. As the precursor lands, a ligand already lets go of much of its hold on the metal, so its binding includes that, and its first barriers aren't those of the whole molecule. Whether a search finds such a form is partly chance, and can make similar precursors' binding differ by over 2 eV. The precursor's carbon has no sink in the model's main runs, so any that stays shuts the face, and limits the growth by assumption. A lack of deposition by the precursor alone, or a window's upper end, is therefore no sign that it's stable. In the other limit, if its carbon can also become graphite with no barrier, which may be too easy, the precursor alone first goes on depositing at 50 °C in rev-vdW-DF2. Only bare C atoms and chains become graphite, so any other fragments can jam the face, and delay that by over 100 K.", "r²SCAN+rVV10": 373.0, "optB88-vdW": 348.0, "RPBE": 348.0}, {"member": "NiAl(110)", "note": "With shared crowding, 398 K. Any metal from the precursor by itself grows at this compound face's rates, though it would soon cover the face, so such growth may be false. As the precursor lands, a ligand already lets go of much of its hold on the metal, so its binding includes that, and its first barriers aren't those of the whole molecule. Whether a search finds such a form is partly chance, and can make similar precursors' binding differ by over 2 eV. The precursor's carbon has no sink in the model's main runs, so any that stays shuts the face, and limits the growth by assumption. A lack of deposition by the precursor alone, or a window's upper end, is therefore no sign that it's stable. In the other limit, if its carbon can also become graphite with no barrier, which may be too easy, the precursor alone first goes on depositing at 75 °C in rev-vdW-DF2. Only bare C atoms and chains become graphite, so any other fragments can jam the face, and delay that by over 100 K.", "rev-vdW-DF2": 348.0, "r²SCAN+rVV10": 598.0, "optB88-vdW": 398.0, "RPBE": 473.0}, {"member": "Ni₂Al₃(10-11)", "note": "No temperature can be given in r²SCAN+rVV10 and optB88-vdW. With shared crowding, none. Any metal from the precursor by itself grows at this compound face's rates, though it would soon cover the face, so such growth may be false. As the precursor lands, a ligand already lets go of much of its hold on the metal, so its binding includes that, and its first barriers aren't those of the whole molecule. Whether a search finds such a form is partly chance, and can make similar precursors' binding differ by over 2 eV. The precursor's carbon has no sink in the model's main runs, so any that stays shuts the face, and limits the growth by assumption. A lack of deposition by the precursor alone, or a window's upper end, is therefore no sign that it's stable. In the other limit, if its carbon can also become graphite with no barrier, which may be too easy, the precursor alone first goes on depositing at 100 °C in rev-vdW-DF2. Only bare C atoms and chains become graphite, so any other fragments can jam the face, and delay that by over 100 K. Near or below the simulated amounts of C* and N*, DFT's layers rebuild the face or react, so their saturation is unsure, and a real face may go on reacting.", "rev-vdW-DF2": 373.0, "RPBE": 373.0}]}, {"quantity": "the lowest temperature at which one dose of the precursor by itself leaves a C atom a nm² in broken ligands, in K", "methods_and_checks": ["Our own mean-field simulations of thermal ALD on one face of the film, every 25 °C from 50 to 650 °C, with rate constants from plane-wave DFT: rev-vdW-DF2's structures and vibrations, and each functional's single points. Doses are 10 Pa of the precursor for 2 s and 100 Pa of each co-reactant for 10 s. optB88-vdW is close kin to rev-vdW-DF2, and RPBE has no dispersion, which can give a molecule a false barrier to landing. The model has only the film's own surface and buries free carbon only where a quantity says so, so it can miss the decomposition that ends a real window. It assumes that by-products never return, so that an uphill cycle can run, that a dose of Si or B limits itself, and that just one layer of a compound film can react in a cycle, and mixes freely. It also assumes that H and a co-reactant's own species don't crowd the precursor's, though in DFT's layers they do. Many windows rest on that, so a note gives rev-vdW-DF2's value with shared crowding where it differs. Each cycle has its own list of steps, whose choice can change a carbon-bearing precursor's growth hundreds of times, and decide whether there is any. A full layer can jam, since a step's products need their whole size in it, which can give a false lack of growth. Growth can be very sensitive to those sizes: making one residue 7% smaller cut one cycle's a hundredfold, and giving fragments that differ only in H their own sizes, in place of one, moved some onsets by over 200 K, in several functionals alike. Growth counts as the film's where it's near its composition, the precursor doesn't go on depositing with its residues, and no one foreign solid stays favoured, with over one atom a nm² of its foreign elements on the face, through all the doses (in unlimited growth, the precursor's) of the last cycle, or of most of the last ones where they swing. One usually is after some dose, so a real film may be impure. Growth doesn't count as self-limited where a longer dose of the precursor, or of a co-reactant with Al or Zn, was found to raise the deposit steeply, to several layers. All four functionals put every checked deposition from a halide, a carbonyl or RuO4 too far uphill, by about half of its enthalpy's mean size, so a lack of growth, or etching, may be false even where they agree. This model missed our pass mark against published processes (70% of each outcome right, and temperatures within 50 K, better than guessing their median and 75% in order). So did an earlier version, whose cases guided its changes. It ran at its own doses, on flat faces, and is fitted to no case, but wasn't built blind to any. Growth counted, self-limited or not, at any temperature that the paper tried, unless one foreign solid stayed favoured. The figures are rev-vdW-DF2's. Its new cases are too few for a pass. Of 6 processes that grew the metal, it grew it in 3, but all of those are just old cases with one more dose. In 6 that grew an oxide or a nitride, it grew no metal, but nothing else either. For 7 precursors, its temperatures of decomposition were a mean 219 K from the published ones (42% of the absolute temperature; +162 K with its sign), or 120 K (23%; +40 K) if their carbon can become graphite, against 85 K for guessing their median. Many of the published ones are only upper bounds, and one is disputed. On the old cases, which are no test of the changes, it grew the metal in 19 of the 24 that did (RPBE in 4, and rev-vdW-DF2 in 2 if every adsorbate crowds every other), and wrongly in 3 of the 11 that didn't. It was off by 78 K (16%; +58 K) in 18 lowest reported temperatures of growth, against 47 K for guessing, and by 267 K (50%; +255 K) in 8 of decomposition, or 126 K (24%; +37 K) with graphite, against 86 K. Temperatures outside 50 to 650 °C count as those ends, and without graphite 9 of the 15 precursors didn't decompose below 650 °C. Most of the processes that grew the metal burn the ligands of Ru, Rh or Ir, and none confirms the model's growth from a chloride, or of a silicide or an aluminide. The model also missed our pass mark on published processes for Co, Cu, Ni, Pt, W and four nitrides, with no silicide or aluminide among them. They were listed beforehand, but the model was then changed after runs on closely related cycles, and a few weren't calculated. In rev-vdW-DF2 it grew the metal in 13 of 15 that did (7 if every adsorbate crowds every other, and 4 in RPBE), though two of those were only a Cu precursor's own decomposition. The count stayed at 13 until more of nitrogen's steps were added, which made it 14, but that came after these results had been seen, so the gain is no test. It grew the metal in just 2 of 12 more that had been set aside as poorer tests. It grew a conducting nitride in 2 of 10 that did, and only from 450 °C. Of 28 that gave an oxide, another nitride or nothing, it wrongly grew the conductor in 11 (4 with that crowding), and nothing in 14. With O₂ or O₃ as the only co-reactant, all 12 processes of Co, Cu, Ni and W really gave oxides, but it gave the metal in 7. It was off by a mean 122 K (23% of the absolute temperature; +89 K with its sign) in 11 lowest reported temperatures of growth, most of all on the nitrides, against 79 K for guessing their median. In 11 temperatures of decomposition, many only bounds and none on Cu or Ni, it was off by 264 K (51%; +264 K), or 135 K (26%; +84 K) with graphite, against 66 K. Those figures count as 650 °C the 2 that didn't grow below that, and the 7 that didn't decompose (1 with graphite)."], "members": [{"member": "NiAl(100)", "note": "Perhaps lower in rev-vdW-DF2, r²SCAN+rVV10, optB88-vdW and RPBE. Any metal from the precursor by itself grows at this compound face's rates, though it would soon cover the face, so such growth may be false. As the precursor lands, a ligand already lets go of much of its hold on the metal, so its binding includes that, and its first barriers aren't those of the whole molecule. Whether a search finds such a form is partly chance, and can make similar precursors' binding differ by over 2 eV. The precursor's carbon has no sink in the model's main runs, so any that stays shuts the face, and limits the growth by assumption. A lack of deposition by the precursor alone, or a window's upper end, is therefore no sign that it's stable. In the other limit, if its carbon can also become graphite with no barrier, which may be too easy, the precursor alone first goes on depositing at 50 °C in rev-vdW-DF2. Only bare C atoms and chains become graphite, so any other fragments can jam the face, and delay that by over 100 K."}, {"member": "NiAl(110)", "note": "None up to 923 K in RPBE. Perhaps lower in r²SCAN+rVV10. With shared crowding, 398 K. Any metal from the precursor by itself grows at this compound face's rates, though it would soon cover the face, so such growth may be false. As the precursor lands, a ligand already lets go of much of its hold on the metal, so its binding includes that, and its first barriers aren't those of the whole molecule. Whether a search finds such a form is partly chance, and can make similar precursors' binding differ by over 2 eV. The precursor's carbon has no sink in the model's main runs, so any that stays shuts the face, and limits the growth by assumption. A lack of deposition by the precursor alone, or a window's upper end, is therefore no sign that it's stable. In the other limit, if its carbon can also become graphite with no barrier, which may be too easy, the precursor alone first goes on depositing at 75 °C in rev-vdW-DF2. Only bare C atoms and chains become graphite, so any other fragments can jam the face, and delay that by over 100 K.", "rev-vdW-DF2": 348.0, "optB88-vdW": 398.0}, {"member": "Ni₂Al₃(10-11)", "note": "Perhaps lower in rev-vdW-DF2, r²SCAN+rVV10, optB88-vdW and RPBE. Any metal from the precursor by itself grows at this compound face's rates, though it would soon cover the face, so such growth may be false. As the precursor lands, a ligand already lets go of much of its hold on the metal, so its binding includes that, and its first barriers aren't those of the whole molecule. Whether a search finds such a form is partly chance, and can make similar precursors' binding differ by over 2 eV. The precursor's carbon has no sink in the model's main runs, so any that stays shuts the face, and limits the growth by assumption. A lack of deposition by the precursor alone, or a window's upper end, is therefore no sign that it's stable. In the other limit, if its carbon can also become graphite with no barrier, which may be too easy, the precursor alone first goes on depositing at 100 °C in rev-vdW-DF2. Only bare C atoms and chains become graphite, so any other fragments can jam the face, and delay that by over 100 K. Near or below the simulated amounts of C* and N*, DFT's layers rebuild the face or react, so their saturation is unsure, and a real face may go on reacting."}]}, {"quantity": "the lowest temperature at which the precursor by itself goes on depositing if its carbon can also become graphite with no barrier, in K", "methods_and_checks": ["Our own mean-field simulations of thermal ALD on one face of the film, every 25 °C from 50 to 650 °C, with rate constants from plane-wave DFT: rev-vdW-DF2's structures and vibrations, and each functional's single points. Doses are 10 Pa of the precursor for 2 s and 100 Pa of each co-reactant for 10 s. optB88-vdW is close kin to rev-vdW-DF2, and RPBE has no dispersion, which can give a molecule a false barrier to landing. The model has only the film's own surface and buries free carbon only where a quantity says so, so it can miss the decomposition that ends a real window. It assumes that by-products never return, so that an uphill cycle can run, that a dose of Si or B limits itself, and that just one layer of a compound film can react in a cycle, and mixes freely. It also assumes that H and a co-reactant's own species don't crowd the precursor's, though in DFT's layers they do. Many windows rest on that, so a note gives rev-vdW-DF2's value with shared crowding where it differs. Each cycle has its own list of steps, whose choice can change a carbon-bearing precursor's growth hundreds of times, and decide whether there is any. A full layer can jam, since a step's products need their whole size in it, which can give a false lack of growth. Growth can be very sensitive to those sizes: making one residue 7% smaller cut one cycle's a hundredfold, and giving fragments that differ only in H their own sizes, in place of one, moved some onsets by over 200 K, in several functionals alike. Growth counts as the film's where it's near its composition, the precursor doesn't go on depositing with its residues, and no one foreign solid stays favoured, with over one atom a nm² of its foreign elements on the face, through all the doses (in unlimited growth, the precursor's) of the last cycle, or of most of the last ones where they swing. One usually is after some dose, so a real film may be impure. Growth doesn't count as self-limited where a longer dose of the precursor, or of a co-reactant with Al or Zn, was found to raise the deposit steeply, to several layers. All four functionals put every checked deposition from a halide, a carbonyl or RuO4 too far uphill, by about half of its enthalpy's mean size, so a lack of growth, or etching, may be false even where they agree. This model missed our pass mark against published processes (70% of each outcome right, and temperatures within 50 K, better than guessing their median and 75% in order). So did an earlier version, whose cases guided its changes. It ran at its own doses, on flat faces, and is fitted to no case, but wasn't built blind to any. Growth counted, self-limited or not, at any temperature that the paper tried, unless one foreign solid stayed favoured. The figures are rev-vdW-DF2's. Its new cases are too few for a pass. Of 6 processes that grew the metal, it grew it in 3, but all of those are just old cases with one more dose. In 6 that grew an oxide or a nitride, it grew no metal, but nothing else either. For 7 precursors, its temperatures of decomposition were a mean 219 K from the published ones (42% of the absolute temperature; +162 K with its sign), or 120 K (23%; +40 K) if their carbon can become graphite, against 85 K for guessing their median. Many of the published ones are only upper bounds, and one is disputed. On the old cases, which are no test of the changes, it grew the metal in 19 of the 24 that did (RPBE in 4, and rev-vdW-DF2 in 2 if every adsorbate crowds every other), and wrongly in 3 of the 11 that didn't. It was off by 78 K (16%; +58 K) in 18 lowest reported temperatures of growth, against 47 K for guessing, and by 267 K (50%; +255 K) in 8 of decomposition, or 126 K (24%; +37 K) with graphite, against 86 K. Temperatures outside 50 to 650 °C count as those ends, and without graphite 9 of the 15 precursors didn't decompose below 650 °C. Most of the processes that grew the metal burn the ligands of Ru, Rh or Ir, and none confirms the model's growth from a chloride, or of a silicide or an aluminide. The model also missed our pass mark on published processes for Co, Cu, Ni, Pt, W and four nitrides, with no silicide or aluminide among them. They were listed beforehand, but the model was then changed after runs on closely related cycles, and a few weren't calculated. In rev-vdW-DF2 it grew the metal in 13 of 15 that did (7 if every adsorbate crowds every other, and 4 in RPBE), though two of those were only a Cu precursor's own decomposition. The count stayed at 13 until more of nitrogen's steps were added, which made it 14, but that came after these results had been seen, so the gain is no test. It grew the metal in just 2 of 12 more that had been set aside as poorer tests. It grew a conducting nitride in 2 of 10 that did, and only from 450 °C. Of 28 that gave an oxide, another nitride or nothing, it wrongly grew the conductor in 11 (4 with that crowding), and nothing in 14. With O₂ or O₃ as the only co-reactant, all 12 processes of Co, Cu, Ni and W really gave oxides, but it gave the metal in 7. It was off by a mean 122 K (23% of the absolute temperature; +89 K with its sign) in 11 lowest reported temperatures of growth, most of all on the nitrides, against 79 K for guessing their median. In 11 temperatures of decomposition, many only bounds and none on Cu or Ni, it was off by 264 K (51%; +264 K), or 135 K (26%; +84 K) with graphite, against 66 K. Those figures count as 650 °C the 2 that didn't grow below that, and the 7 that didn't decompose (1 with graphite)."], "members": [{"member": "NiAl(100)", "note": "Perhaps lower in rev-vdW-DF2. With shared crowding, 448 K. Any metal from the precursor by itself grows at this compound face's rates, though it would soon cover the face, so such growth may be false. As the precursor lands, a ligand already lets go of much of its hold on the metal, so its binding includes that, and its first barriers aren't those of the whole molecule. Whether a search finds such a form is partly chance, and can make similar precursors' binding differ by over 2 eV. The precursor's carbon has no sink in the model's main runs, so any that stays shuts the face, and limits the growth by assumption. A lack of deposition by the precursor alone, or a window's upper end, is therefore no sign that it's stable. In the other limit, if its carbon can also become graphite with no barrier, which may be too easy, the precursor alone first goes on depositing at 50 °C in rev-vdW-DF2. Only bare C atoms and chains become graphite, so any other fragments can jam the face, and delay that by over 100 K.", "r²SCAN+rVV10": 373.0, "optB88-vdW": 348.0, "RPBE": 348.0}, {"member": "NiAl(110)", "note": "With shared crowding, 398 K. Any metal from the precursor by itself grows at this compound face's rates, though it would soon cover the face, so such growth may be false. As the precursor lands, a ligand already lets go of much of its hold on the metal, so its binding includes that, and its first barriers aren't those of the whole molecule. Whether a search finds such a form is partly chance, and can make similar precursors' binding differ by over 2 eV. The precursor's carbon has no sink in the model's main runs, so any that stays shuts the face, and limits the growth by assumption. A lack of deposition by the precursor alone, or a window's upper end, is therefore no sign that it's stable. In the other limit, if its carbon can also become graphite with no barrier, which may be too easy, the precursor alone first goes on depositing at 75 °C in rev-vdW-DF2. Only bare C atoms and chains become graphite, so any other fragments can jam the face, and delay that by over 100 K.", "rev-vdW-DF2": 348.0, "r²SCAN+rVV10": 598.0, "optB88-vdW": 398.0, "RPBE": 473.0}, {"member": "Ni₂Al₃(10-11)", "note": "No temperature can be given in r²SCAN+rVV10 and optB88-vdW. With shared crowding, none. Any metal from the precursor by itself grows at this compound face's rates, though it would soon cover the face, so such growth may be false. As the precursor lands, a ligand already lets go of much of its hold on the metal, so its binding includes that, and its first barriers aren't those of the whole molecule. Whether a search finds such a form is partly chance, and can make similar precursors' binding differ by over 2 eV. The precursor's carbon has no sink in the model's main runs, so any that stays shuts the face, and limits the growth by assumption. A lack of deposition by the precursor alone, or a window's upper end, is therefore no sign that it's stable. In the other limit, if its carbon can also become graphite with no barrier, which may be too easy, the precursor alone first goes on depositing at 100 °C in rev-vdW-DF2. Only bare C atoms and chains become graphite, so any other fragments can jam the face, and delay that by over 100 K. Near or below the simulated amounts of C* and N*, DFT's layers rebuild the face or react, so their saturation is unsure, and a real face may go on reacting.", "rev-vdW-DF2": 373.0, "RPBE": 373.0}]}, {"quantity": "the width of the film's window of self-limited growth up to 400 °C, in K (25 for each temperature in it)", "methods_and_checks": ["Our own mean-field simulations of thermal ALD on one face of the film, every 25 °C from 50 to 650 °C, with rate constants from plane-wave DFT: rev-vdW-DF2's structures and vibrations, and each functional's single points. Doses are 10 Pa of the precursor for 2 s and 100 Pa of each co-reactant for 10 s. optB88-vdW is close kin to rev-vdW-DF2, and RPBE has no dispersion, which can give a molecule a false barrier to landing. The model has only the film's own surface and buries free carbon only where a quantity says so, so it can miss the decomposition that ends a real window. It assumes that by-products never return, so that an uphill cycle can run, that a dose of Si or B limits itself, and that just one layer of a compound film can react in a cycle, and mixes freely. It also assumes that H and a co-reactant's own species don't crowd the precursor's, though in DFT's layers they do. Many windows rest on that, so a note gives rev-vdW-DF2's value with shared crowding where it differs. Each cycle has its own list of steps, whose choice can change a carbon-bearing precursor's growth hundreds of times, and decide whether there is any. A full layer can jam, since a step's products need their whole size in it, which can give a false lack of growth. Growth can be very sensitive to those sizes: making one residue 7% smaller cut one cycle's a hundredfold, and giving fragments that differ only in H their own sizes, in place of one, moved some onsets by over 200 K, in several functionals alike. Growth counts as the film's where it's near its composition, the precursor doesn't go on depositing with its residues, and no one foreign solid stays favoured, with over one atom a nm² of its foreign elements on the face, through all the doses (in unlimited growth, the precursor's) of the last cycle, or of most of the last ones where they swing. One usually is after some dose, so a real film may be impure. Growth doesn't count as self-limited where a longer dose of the precursor, or of a co-reactant with Al or Zn, was found to raise the deposit steeply, to several layers. All four functionals put every checked deposition from a halide, a carbonyl or RuO4 too far uphill, by about half of its enthalpy's mean size, so a lack of growth, or etching, may be false even where they agree. This model missed our pass mark against published processes (70% of each outcome right, and temperatures within 50 K, better than guessing their median and 75% in order). So did an earlier version, whose cases guided its changes. It ran at its own doses, on flat faces, and is fitted to no case, but wasn't built blind to any. Growth counted, self-limited or not, at any temperature that the paper tried, unless one foreign solid stayed favoured. The figures are rev-vdW-DF2's. Its new cases are too few for a pass. Of 6 processes that grew the metal, it grew it in 3, but all of those are just old cases with one more dose. In 6 that grew an oxide or a nitride, it grew no metal, but nothing else either. For 7 precursors, its temperatures of decomposition were a mean 219 K from the published ones (42% of the absolute temperature; +162 K with its sign), or 120 K (23%; +40 K) if their carbon can become graphite, against 85 K for guessing their median. Many of the published ones are only upper bounds, and one is disputed. On the old cases, which are no test of the changes, it grew the metal in 19 of the 24 that did (RPBE in 4, and rev-vdW-DF2 in 2 if every adsorbate crowds every other), and wrongly in 3 of the 11 that didn't. It was off by 78 K (16%; +58 K) in 18 lowest reported temperatures of growth, against 47 K for guessing, and by 267 K (50%; +255 K) in 8 of decomposition, or 126 K (24%; +37 K) with graphite, against 86 K. Temperatures outside 50 to 650 °C count as those ends, and without graphite 9 of the 15 precursors didn't decompose below 650 °C. Most of the processes that grew the metal burn the ligands of Ru, Rh or Ir, and none confirms the model's growth from a chloride, or of a silicide or an aluminide. The model also missed our pass mark on published processes for Co, Cu, Ni, Pt, W and four nitrides, with no silicide or aluminide among them. They were listed beforehand, but the model was then changed after runs on closely related cycles, and a few weren't calculated. In rev-vdW-DF2 it grew the metal in 13 of 15 that did (7 if every adsorbate crowds every other, and 4 in RPBE), though two of those were only a Cu precursor's own decomposition. The count stayed at 13 until more of nitrogen's steps were added, which made it 14, but that came after these results had been seen, so the gain is no test. It grew the metal in just 2 of 12 more that had been set aside as poorer tests. It grew a conducting nitride in 2 of 10 that did, and only from 450 °C. Of 28 that gave an oxide, another nitride or nothing, it wrongly grew the conductor in 11 (4 with that crowding), and nothing in 14. With O₂ or O₃ as the only co-reactant, all 12 processes of Co, Cu, Ni and W really gave oxides, but it gave the metal in 7. It was off by a mean 122 K (23% of the absolute temperature; +89 K with its sign) in 11 lowest reported temperatures of growth, most of all on the nitrides, against 79 K for guessing their median. In 11 temperatures of decomposition, many only bounds and none on Cu or Ni, it was off by 264 K (51%; +264 K), or 135 K (26%; +84 K) with graphite, against 66 K. Those figures count as 650 °C the 2 that didn't grow below that, and the 7 that didn't decompose (1 with graphite)."], "members": [{"member": "NiAl(100)", "note": "Any metal from the precursor by itself grows at this compound face's rates, though it would soon cover the face, so such growth may be false. As the precursor lands, a ligand already lets go of much of its hold on the metal, so its binding includes that, and its first barriers aren't those of the whole molecule. Whether a search finds such a form is partly chance, and can make similar precursors' binding differ by over 2 eV. The precursor's carbon has no sink in the model's main runs, so any that stays shuts the face, and limits the growth by assumption. A lack of deposition by the precursor alone, or a window's upper end, is therefore no sign that it's stable. In the other limit, if its carbon can also become graphite with no barrier, which may be too easy, the precursor alone first goes on depositing at 50 °C in rev-vdW-DF2. Only bare C atoms and chains become graphite, so any other fragments can jam the face, and delay that by over 100 K. Growth counts as self-limited at 275 to 300 °C in r²SCAN+rVV10, though it's unlimited at a lower temperature. Only thresholds tell the two apart, so it may still rise in step with the dose. In rev-vdW-DF2 at 375 °C a dose converts or removes nearly all of the main solid in the one layer within reach, so with a deeper reach it might go on.", "rev-vdW-DF2": 0.0, "r²SCAN+rVV10": 0.0, "optB88-vdW": 0.0, "RPBE": 0.0}, {"member": "NiAl(110)", "note": "Any metal from the precursor by itself grows at this compound face's rates, though it would soon cover the face, so such growth may be false. As the precursor lands, a ligand already lets go of much of its hold on the metal, so its binding includes that, and its first barriers aren't those of the whole molecule. Whether a search finds such a form is partly chance, and can make similar precursors' binding differ by over 2 eV. The precursor's carbon has no sink in the model's main runs, so any that stays shuts the face, and limits the growth by assumption. A lack of deposition by the precursor alone, or a window's upper end, is therefore no sign that it's stable. In the other limit, if its carbon can also become graphite with no barrier, which may be too easy, the precursor alone first goes on depositing at 75 °C in rev-vdW-DF2. Only bare C atoms and chains become graphite, so any other fragments can jam the face, and delay that by over 100 K.", "rev-vdW-DF2": 0.0, "r²SCAN+rVV10": 0.0, "optB88-vdW": 0.0, "RPBE": 0.0}, {"member": "Ni₂Al₃(10-11)", "note": "Any metal from the precursor by itself grows at this compound face's rates, though it would soon cover the face, so such growth may be false. As the precursor lands, a ligand already lets go of much of its hold on the metal, so its binding includes that, and its first barriers aren't those of the whole molecule. Whether a search finds such a form is partly chance, and can make similar precursors' binding differ by over 2 eV. The precursor's carbon has no sink in the model's main runs, so any that stays shuts the face, and limits the growth by assumption. A lack of deposition by the precursor alone, or a window's upper end, is therefore no sign that it's stable. In the other limit, if its carbon can also become graphite with no barrier, which may be too easy, the precursor alone first goes on depositing at 100 °C in rev-vdW-DF2. Only bare C atoms and chains become graphite, so any other fragments can jam the face, and delay that by over 100 K. Growth counts as self-limited at 225 to 350 °C in rev-vdW-DF2, though it's unlimited at a lower temperature. Only thresholds tell the two apart, so it may still rise in step with the dose. At 200 °C in r²SCAN+rVV10; 100 °C in RPBE, where no growth is given, Ni starts to deposit within 200 more cycles, though perhaps not as the pure film. A functional was run so long at one temperature at most, so growth may start late at others too. In rev-vdW-DF2 at 325 and 400 °C a dose converts or removes nearly all of the main solid in the one layer within reach, so with a deeper reach it might go on. Near or below the simulated amounts of C* and N*, DFT's layers rebuild the face or react, so their saturation is unsure, and a real face may go on reacting.", "rev-vdW-DF2": 0.0, "r²SCAN+rVV10": 0.0, "optB88-vdW": 0.0, "RPBE": 0.0}], "agreement": {"margin": 25.0, "all methods but RPBE": {"on_each_member's_sign": {"agree": 0, "disagree": 0, "too_close_to_tell": 3}, "on_each_pair's_order": {"agree": 0, "disagree": 0, "too_close_to_tell": 3}}, "all methods": {"on_each_member's_sign": {"agree": 0, "disagree": 0, "too_close_to_tell": 3}, "on_each_pair's_order": {"agree": 0, "disagree": 0, "too_close_to_tell": 3}}, "r²SCAN+rVV10 against rev-vdW-DF2": {"on_each_member's_sign": {"agree": 0, "disagree": 0, "too_close_to_tell": 3}, "on_each_pair's_order": {"agree": 0, "disagree": 0, "too_close_to_tell": 3}, "mean_difference": 0.0, "mean_absolute_difference_as_percent_of_the_mean_size": null, "mean_absolute_difference_in_changes_between_members_as_percent_of_their_mean_size": null}, "optB88-vdW against rev-vdW-DF2": {"on_each_member's_sign": {"agree": 0, "disagree": 0, "too_close_to_tell": 3}, "on_each_pair's_order": {"agree": 0, "disagree": 0, "too_close_to_tell": 3}, "mean_difference": 0.0, "mean_absolute_difference_as_percent_of_the_mean_size": null, "mean_absolute_difference_in_changes_between_members_as_percent_of_their_mean_size": null}, "RPBE against rev-vdW-DF2": {"on_each_member's_sign": {"agree": 0, "disagree": 0, "too_close_to_tell": 3}, "on_each_pair's_order": {"agree": 0, "disagree": 0, "too_close_to_tell": 3}, "mean_difference": 0.0, "mean_absolute_difference_as_percent_of_the_mean_size": null, "mean_absolute_difference_in_changes_between_members_as_percent_of_their_mean_size": null}}}]}